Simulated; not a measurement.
{"material": "P-31m Ta₂N(10-10) on Pmc2₁ AlGaN₂(100) [wurtzite (11-20)]", "family": "metals on semiconductors and insulators", "design": {"substrate": "AlGaN2", "film": "Ta2N", "fit": 1}, "method": "One abrupt interface between two stoichiometric slabs in vacuum, at 0 K, with the film strained to the substrate. Indices are on the axes of each space group's standard setting. Each crystal was relaxed beforehand in r²SCAN+rVV10 in VASP. The learned potential PET-MAD ranked its faces and endings, and with D3 chose the arrangement, and but for magnetic metals and some other magnets set the film's thinning and inner displacements and each slab's far face, which DFT holds as they are. r²SCAN+rVV10 in our DFT code (PAW, 480 eV, dipole correction) relaxed up to 6 Å on each side of the interface, and the same atoms of each slab alone, for up to three pairs of endings. The values are those of the pair with the highest work of separation less the cost of its two cuts, which is the potential's less what the bare slabs gain in DFT. Band edges are those of the unstrained bulk crystals in HSE06, plus any spin–orbit shift from r²SCAN in VASP, lined up by the atoms' potentials in each slab's middle, and followed to the interface along any field there.", "check_against_measurements": {"summary": "The barriers were compared with published measurements on 249 pairs, whatever face was measured and with a pair's two barriers related by its measured gap, and were 0.45 eV off for electrons and 0.53 for holes (root mean square), with the largest misses on wide gaps. Their differences between two substrates under one metal beat predicting none, though for electrons only narrowly without the gaps of over 5 eV, but those between two metals on one substrate didn't: they were 0.44 eV off against 0.38, though 70% of those measured at 0.2 eV or more had the right sign. The works were compared with those of 62 pairs, mostly from liquid drops on ceramics or glass and then raised by 28% (the median by which the solid metals' calculated surface energies exceed their liquids' measured surface tensions), and were 0.76 J/m² too high on average, most of all on nitrides, SiC and diamond, and their differences were worse than predicting none (1.04 against 0.54 J/m²). The dipole is unchecked. Where two metals' barriers were calculated to differ by 0.65 eV or more, the measured difference was typically a third of that, so a ranking of metals is the calculation's, and may not hold in real contacts. The 25 electron barriers that were calculated at 0.6 eV or less, with 1.5 eV or more for holes, were 0.5 eV too low on average. About a fifth of the library was added after this comparison: most of its magnets, ordered alloys and semimetals, every crystal of over 24 atoms, and those with Pr, Nd or a noble gas. Eleven electron barriers with those metals, seven of them Cr's, were then 0.77 eV off, or 0.43 without Cr on BN, which was 2.2 eV too low. Three more were stopped unfinished.", "properties": {"electron barrier": {"bar": "missed, with an error in a change of substrate of 0.63 eV, against a bar of 0.40 and 1.31 for predicting no change", "least_change_taken_as_resolved": "0.65 eV"}, "hole barrier": {"bar": "missed, with an error in a change of substrate of 0.80 eV, against a bar of 0.40 and 1.71 for predicting no change", "least_change_taken_as_resolved": "0.8 eV"}}, "failed": {"a barrier's change between two metals on one substrate": "an error of 0.44 eV, against a bar of 0.40 and 0.38 for predicting no change", "work of separation": "an error in a change of 1.04 J/m², against a bar of 0.45 and 0.54 for predicting no change"}}, "known_limit": "Against measurements of liquid metals on crystals with a gap, this method's works of separation did worse than predicting no change. They are those of ideal, clean faces, and can be many times the measured ones, above all on diamond, SiC and nitrides.", "warnings": ["Under this face, AlGaN₂'s ordered cell has planes with unlike shares of Ga and Al, where a random alloy's are alike. So its bare levels and the values belong to this ordering and ending, and needn't be the alloy's.", "AlGaN₂ is a small ordered cell, which stands for a crystal whose mixed atoms are usually disordered. Its gap and band edges may differ from a random one's by a few tenths of an eV.", "Nothing tests how far the two crystals would react in time, or whether this interface could be grown. Other faces, endings or oxygen contents can give very different values."], "substrate": {"formula": "AlGaN2", "space_group": "Pmc2_1", "lattice_lengths_A": [3.141, 5.435, 5.088], "face": "(100)", "cells_in_the_ending": 1, "outer_planes_before_relaxing": "Ga₂N₂, Al₂N₂ at 1.6 Å", "on_the_relaxed_bare_face": "each element's outermost atom lies at a depth of 0.0 Å for N, 0.2 Å for Ga and 1.5 Å for Al", "hse06_gap_eV": 4.39, "r2scan_rvv10_gap_without_spin_orbit_coupling_eV": 3.55, "spin_orbit_coupling_included": true, "bare_ionisation_energy_eV": 6.97, "bare_electron_affinity_eV": 2.58}, "film": {"formula": "Ta2N", "space_group": "P-31m", "lattice_lengths_A": [5.279, 5.279, 4.923], "face": "(10-10)", "cells_in_the_ending": 1, "outer_planes_before_relaxing": "Ta₂N, Ta₂N at 1.5 Å", "on_the_relaxed_bare_face": "each element's outermost atom lies at a depth of 0.0 Å for N and 0.1 Å for Ta", "note": "The lattice lengths are the unstrained crystal's, and the bare levels the strained film's.", "bare_work_function_eV": 4.23}, "fit": "1 cell of Ta₂N(10-10) on 1 of AlGaN₂(100), with [0001] along [001], in 27.7 Å² and 75 atoms; the film is strained by +3.3% and +2.9% in the plane and −2.8% along its normal", "values": {"electron_barrier_eV": 2.06, "hole_barrier_eV": 2.33, "work_of_separation_J_per_m2": 3.75, "shortest_distance_across_A": 2.01, "interface_dipole_eV": -0.41}, "standard_errors": {}, "definitions": {"electron_barrier_eV": "The substrate's conduction edge less the Fermi level.", "hole_barrier_eV": "The Fermi level less the substrate's valence edge.", "work_of_separation_J_per_m2": "The energy to part the interface into two relaxed slabs, with the film still strained.", "shortest_distance_across_A": "The shortest distance between an atom of the substrate and one of the film.", "interface_dipole_eV": "How far joining raises the film's levels against the substrate's, from where a common vacuum level puts them."}, "search": ["the learned potential PET-MAD, with D3's dispersion, relaxed 32 placings of 2 pairs of endings, and has a work of separation of 3.77 J/m² for this one", "AlGaN₂ ends, before relaxing and in one cell of its face, in Ga₂N₂, Al₂N₂ at 1.6 Å", "Ta₂N ends, before relaxing and in one cell of its face, in Ta₂N, Ta₂N at 1.5 Å", "AlGaN₂'s indices are on its ordered cell's axes, and its (100) is the (11-20) face of its parent wurtzite"], "other_endings": ["in the same DFT with AlGaN₂ ending in Al₂N₂, Ga₂N₂ at 1.6 Å, which ranks 0.17 J/m² behind: electron barrier 1.96 eV, hole barrier 2.43 eV, dipole −0.03 eV and work of separation 3.59 J/m², with a bare ionisation energy of 6.69 eV for AlGaN₂ and Ta–N nearest across (its joined cell's furthest atom, of N, moved 0.18 Å)"], "bonding": "shortest distance across 2.01 Å (Ta–N, the film's atom first); contacts within 1.17 times their covalent radii and 0.7 Å of both atoms' shortest: Ta–N 7.2 per nm² at 2.01–2.05 Å, Ta–Ga 3.6 per nm² at 3.15 Å", "structure": {"cell_A": [[5.088, 0.0, 0.0], [0.0, 5.435, 0.0], [0.0, 0.0, 44.8]], "symbols": "Al Al N N Ga Ga N N Al Al N N Ga Ga N N Al Al N N Ga Ga N N Al Al N N Ga Ga N N Al Al N N Ga Ga N N Al Al N N Ga Ga N N Ta Ta N Ta Ta N Ta Ta N Ta Ta N Ta Ta N Ta Ta N Ta Ta N Ta Ta N Ta Ta N", "substrate_atoms": 48, "positions_from_the_learned_potential_A": [[2.45, 3.44, 7.15], [4.99, 1.99, 7.15], [0.69, 3.59, 6.94], [3.23, 1.84, 6.94], [0.01, 4.53, 8.45], [2.55, 0.9, 8.45], [3.14, 4.5, 8.51], [0.6, 0.94, 8.5], [2.55, 3.61, 10.1], [0.0, 1.82, 10.09], [0.65, 3.59, 10.07], [3.19, 1.84, 10.07], [0.0, 4.52, 11.64], [2.55, 0.91, 11.64], [3.13, 4.49, 11.65], [0.59, 0.94, 11.65], [2.54, 3.62, 13.21], [5.09, 1.82, 13.21], [0.66, 3.58, 13.21], [3.2, 1.85, 13.21], [5.09, 4.52, 14.78], [2.54, 0.92, 14.78], [3.12, 4.49, 14.78], [0.58, 0.94, 14.78], [2.54, 3.62, 16.35], [5.09, 1.82, 16.35], [0.66, 3.58, 16.35], [3.2, 1.85, 16.35], [5.09, 4.52, 17.92], [2.54, 0.92, 17.92], [3.12, 4.49, 17.92], [0.58, 0.94, 17.92], [2.54, 3.62, 19.48], [5.08, 1.82, 19.48], [0.65, 3.58, 19.5], [3.19, 1.85, 19.51], [5.08, 4.53, 21.05], [2.54, 0.91, 21.06], [3.13, 4.49, 21.05], [0.58, 0.94, 21.05], [2.55, 3.62, 22.6], [5.09, 1.82, 22.6], [0.66, 3.58, 22.63], [3.2, 1.85, 22.65], [0.1, 4.46, 24.25], [2.58, 0.99, 24.28], [3.14, 4.52, 24.13], [0.61, 0.92, 24.13], [3.26, 3.75, 37.73], [0.22, 1.8, 37.73], [4.28, 0.06, 37.86], [0.53, 4.56, 36.43], [2.94, 0.98, 36.42], [1.74, 2.77, 36.54], [0.47, 1.89, 34.95], [3.01, 3.66, 34.95], [4.28, 0.06, 34.95], [3.02, 0.95, 33.44], [0.46, 4.6, 33.44], [4.28, 2.78, 33.44], [0.5, 1.86, 31.98], [2.97, 3.69, 31.98], [1.74, 0.06, 31.98], [0.47, 4.59, 30.5], [3.0, 0.96, 30.49], [4.28, 2.77, 30.5], [3.0, 3.68, 29.03], [0.48, 1.87, 29.03], [4.28, 0.06, 29.01], [0.55, 4.55, 27.52], [2.9, 1.0, 27.48], [1.73, 2.79, 27.44], [0.34, 1.76, 26.0], [3.16, 3.77, 26.03], [4.29, 0.08, 26.3]], "relaxed_positions_A": [[2.45, 3.44, 7.15], [4.99, 1.99, 7.15], [0.69, 3.59, 6.94], [3.23, 1.84, 6.94], [0.01, 4.53, 8.45], [2.55, 0.9, 8.45], [3.14, 4.5, 8.51], [0.6, 0.94, 8.5], [2.55, 3.61, 10.1], [0.0, 1.82, 10.09], [0.65, 3.59, 10.07], [3.19, 1.84, 10.07], [0.0, 4.52, 11.64], [2.55, 0.91, 11.64], [3.13, 4.49, 11.65], [0.59, 0.94, 11.65], [2.54, 3.62, 13.21], [5.09, 1.82, 13.21], [0.66, 3.58, 13.21], [3.2, 1.85, 13.21], [5.09, 4.52, 14.78], [2.54, 0.92, 14.78], [3.12, 4.49, 14.78], [0.58, 0.94, 14.78], [2.54, 3.62, 16.35], [5.09, 1.82, 16.35], [0.66, 3.58, 16.35], [3.2, 1.85, 16.35], [5.09, 4.52, 17.92], [2.54, 0.92, 17.92], [3.12, 4.49, 17.92], [0.58, 0.94, 17.92], [2.54, 3.62, 19.49], [5.09, 1.82, 19.49], [0.65, 3.58, 19.5], [3.2, 1.85, 19.5], [5.09, 4.52, 21.07], [2.54, 0.91, 21.08], [3.13, 4.5, 21.05], [0.59, 0.94, 21.05], [2.56, 3.62, 22.61], [5.09, 1.81, 22.61], [0.68, 3.57, 22.62], [3.21, 1.86, 22.65], [0.17, 4.41, 24.3], [2.59, 1.04, 24.33], [3.17, 4.54, 24.13], [0.6, 0.9, 24.14], [3.23, 3.77, 37.73], [0.18, 1.81, 37.73], [4.24, 0.08, 37.86], [0.49, 4.57, 36.43], [2.9, 1.0, 36.42], [1.7, 2.79, 36.54], [0.43, 1.91, 34.95], [2.97, 3.68, 34.95], [4.24, 0.07, 34.95], [2.98, 0.97, 33.44], [0.42, 4.61, 33.44], [4.24, 2.79, 33.44], [0.46, 1.88, 31.98], [2.93, 3.7, 31.98], [1.7, 0.07, 31.98], [0.42, 4.61, 30.51], [2.97, 0.97, 30.5], [4.24, 2.79, 30.5], [2.96, 3.7, 29.01], [0.44, 1.89, 29.0], [4.24, 0.08, 29.0], [0.5, 4.59, 27.5], [2.89, 1.0, 27.46], [1.69, 2.8, 27.43], [0.34, 1.78, 25.97], [3.09, 3.77, 25.99], [4.26, 0.08, 26.3]], "largest_force_eV_per_A": 0.046}, "run_times": ["structure search with the learned potential PET-MAD and D3 (75 atoms): 153 s on 16 vCPUs (Intel Xeon).", "r²SCAN+rVV10 potentials and edges of a bulk crystal in our DFT code (8 atoms): 5 s on 16 vCPUs (AMD EPYC).", "HSE06 band edges of a bulk crystal in our DFT code (8 atoms): 7 s on 16 vCPUs (AMD EPYC).", "r²SCAN+rVV10 relaxation of a slab in our DFT code, 5 runs (27 to 75 atoms): 40 to 195 s each on 16 vCPUs (AMD EPYC).", "r²SCAN+rVV10 single point of a slab in our DFT code, 5 runs (27 to 75 atoms): 17 to 87 s each on 16 vCPUs (AMD EPYC, Intel Xeon)."]}